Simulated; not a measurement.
{"title": "Diffusion of Rh through TaC, as an interstitial", "series": ["Guests in TaC, between the sites", "Rh in conducting carbides, between the sites"], "method": "Plane-wave PAW DFT in our DFT code, in a neutral periodic cell of the ideal crystal, of fixed size, at 0 K, with no zero-point energy or spin–orbit coupling. The learned potential PET-OMat-S 1.0 proposed starting structures, and gives none of the values. r²SCAN relaxed them with quicker settings: a 2×2×2 k-mesh, a smearing of 0.2 eV, coarser grids, larger cores for a host's late metals, and plane waves that fade out around 390 eV. r²SCAN's energies are single points at those structures, on a 5×5×5 mesh (interpolated from a coarser one) with that cutoff at 450 eV and a search for lower electronic and magnetic states, and are extrapolated from a smearing of 0.1 eV to none. PBEsol, RPBE and optB86b-vdW gave single points on the coarse mesh, with spin only where r²SCAN has moments and with those structures stretched to each one's own lattice, and take r²SCAN's correction for the mesh. Tantalum has 13 valence electrons.", "search": "The potential found 6 forms and tried 48 paths between them. r²SCAN then made 12 relaxations, screened the saddles that could matter by single points, and made 7 climbing-image elastic bands, from bent starts. No saddle's vibrations were calculated. The search lets the guest push out a host atom that stays near, but adds no other defect to the ideal crystal. This is diffusion through the perfect lattice, while in a real film grain boundaries are often much faster.", "definitions": "The migration barrier is the highest saddle of the lowest path found on which the guest can travel without end, over the defect's lowest form. The highest saddle over the guest's own element is the solution energy plus the barrier. The guest comes from face-centred cubic Rh. The host's formation energy takes its carbon from diamond. A relaxation volume is by how much the defect would swell a free crystal, and directions are on the conventional cell's three axes.", "known_errors": "Interstitials' barriers in compounds haven't been checked against measurements. In tests, a final mesh 1.6 times as dense moved 9 barriers by 0.01 eV on average (0.4% of their size, and 0.03 eV at most), and 21 vacancies' formation energies by 0.03 eV on average (1.4% of their size, and 0.13 eV at most). Cells of twice the size moved 14 barriers by 0.09 eV on average (3.0% of their size, and 0.39 eV at most), and 12 vacancies' formation energies by 0.07 eV on average (2.3% of their size, and 0.29 eV at most). VASP in our DFT code's place moved 7 barriers by 0.01 eV on average (0.3% of their size, and 0.02 eV at most), and 4 vacancies' formation energies by 0.01 eV on average (0.3% of their size, and 0.02 eV at most). The search can miss a lower path or form. Of 53 routes that a test searched again, twice as hard and with other potentials, 4 ended with a saddle or a resting form over 0.1 eV lower, and 2 with one that much higher, by up to 23% of the barrier. ", "host": {"name": "TaC", "structure": "rock salt", "space_group": "Fm-3m (225)", "r²SCAN lattice constants, Å": [4.462, 4.462, 4.462], "r²SCAN bulk modulus, GPa": 336, "supercell": "128 sites, at least 12.62 Å from their images", "formation energy, eV per atom": {"r²SCAN": -0.74, "PBEsol": -0.68, "RPBE": -0.65, "optB86b-vdW": -0.7}, "r²SCAN mean Bader charges, e": {"Ta": 2.01, "C": -2.01}, "r²SCAN chemical potentials, in eV from the pure elements'": {"Ta-rich (where C vacancies cost nothing)": {"Ta": -0.85, "C": -0.63}, "C-rich": {"Ta": -1.48, "C": 0.0}}}, "values": {"migration barrier, eV": {"r²SCAN": 1.72, "PBEsol": 1.68, "RPBE": 1.63, "optB86b-vdW": 1.63}, "solution energy, eV": {"r²SCAN": 8.11, "PBEsol": 8.36, "RPBE": 7.99, "optB86b-vdW": 8.23}, "highest saddle over the guest's own element, eV": {"r²SCAN": 9.82, "PBEsol": 10.04, "RPBE": 9.62, "optB86b-vdW": 9.86}, "directions": "That barrier is for travel in all three dimensions.", "agreement": "r²SCAN, PBEsol, RPBE and optB86b-vdW put the migration barrier from 1.63 to 1.72 eV, a spread of 5% of r²SCAN's value."}, "rates": {"about": "Each is log₁₀ of a rate in s⁻¹, as ν exp(−E/kT) with that functional's energy. ν is 4 THz, the frequency in a sine-shaped well of the limiting hop's r²SCAN height, length and mass. That leaves out the entropy and the number of equivalent hops, which can add two or more decades, and an error of 0.1 eV is 0.75 decades at 400 °C.", "one interstitial's passages over the highest saddle": {"100 °C": {"r²SCAN": -10.6, "PBEsol": -10.1, "RPBE": -9.4, "optB86b-vdW": -9.4}, "400 °C": {"r²SCAN": -0.3, "PBEsol": 0.0, "RPBE": 0.4, "optB86b-vdW": 0.4}, "800 °C": {"r²SCAN": 4.5, "PBEsol": 4.7, "RPBE": 5.0, "optB86b-vdW": 5.0}}}, "the lowest form, in r²SCAN": {"form": "The guest lies off the sites, 1.93 Å from the nearest.", "guest's nearest atoms' distances, Å": {"C": [2.07, 2.07, 2.07, 2.07], "Ta": [2.35, 2.35, 2.35, 2.35]}, "guest's Bader charge, e": -0.27, "guest's Bader volume, Å³": 11.9, "guest's moment, μB": 0.0, "relaxation volume, Å³": 24.2, "atoms around the guest (x y z from it, Å)": "C 1.20 1.20 -1.19; C -1.19 1.20 1.20; C 1.20 -1.19 1.20; C -1.20 -1.20 -1.20; Ta -1.35 -1.35 1.36; Ta 1.36 1.36 1.36; Ta 1.36 -1.35 -1.35; Ta -1.35 1.36 -1.35"}, "the highest saddle, in r²SCAN": {"on a hop in which": "the guest moves 2.24 Å", "guest's nearest atoms' distances, Å": {"C": [1.94, 1.94], "Ta": [2.13, 2.34]}, "guest's Bader charge, e": -0.35, "guest's Bader volume, Å³": 12.8, "guest's moment, μB": 0.0, "relaxation volume, Å³": 24.4, "atoms around the guest (x y z from it, Å)": "C 1.09 0.00 -1.60; C -1.60 0.00 1.09; Ta 1.51 0.00 1.51; Ta -1.66 0.00 -1.65; C 1.00 2.20 1.00; C 1.00 -2.20 1.00; Ta 0.95 -2.20 -1.33; Ta -1.33 -2.20 0.95; Ta 0.96 2.20 -1.33; Ta -1.33 2.20 0.96; C -1.34 -2.21 -1.34; C -1.34 2.22 -1.34"}, "path": {"about": "Energies here are r²SCAN's with the quicker settings, over form A, which is the lowest with the final ones. These hops can be repeated without end, and each round advances the guest by 2.23 Å along [0 0 1] on average.", "forms": {"A": {"energy, eV": 0.0, "form": "The guest lies off the sites, 1.93 Å from the nearest."}}, "hops": [{"from": "A", "to": "A", "in which": "the guest moves 2.24 Å", "top, eV": 1.74}]}, "run_times": ["r²SCAN relaxation of the perfect supercell, in our DFT code (128 atoms): 65 s on 16 vCPUs (AMD EPYC).", "r²SCAN single points at the full cutoff, on the fine mesh with a search for lower electronic states, and on the coarse mesh, in our DFT code (128 atoms): 529 s on 16 vCPUs (AMD EPYC).", "single points in PBEsol, RPBE, optB86b-vdW, in our DFT code (128 atoms): 109 s on 8 vCPUs (AMD EPYC).", "relaxations of a reference crystal or molecule in each functional, in our DFT code, 8 runs (1 to 8 atoms): 5 to 21 s each on 8 vCPUs (AMD EPYC).", "a search for forms and paths with the learned potential PET-OMat-S 1.0, which only proposes structures (129 atoms): 556 s on 8 vCPUs (AMD EPYC).", "a stretch of the search for the lowest path, which is many r²SCAN relaxations and elastic bands, in our DFT code (129 atoms): 197 s on one H100.", "r²SCAN single points at the full cutoff, on the fine mesh with a search for lower electronic states, and on the coarse mesh, in our DFT code, 3 runs (129 atoms): 35 to 36 s each on one H100.", "single points in PBEsol, RPBE, optB86b-vdW, in our DFT code (129 atoms): 19 s on one H100."]}